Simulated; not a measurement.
{"material": "Pm-3m LaSn₃(100) on C2/c Y₂MoO₆(100)", "family": "metals on semiconductors and insulators", "design": {"substrate": "Y2MoO6", "film": "LaSn3", "fit": 1}, "method": "One abrupt interface between two stoichiometric slabs in vacuum, at 0 K, with the film strained to the substrate. Indices are on the axes of each space group's standard setting. Each crystal was relaxed beforehand in r²SCAN+rVV10 in VASP. The learned potential PET-MAD ranked its faces and endings, and with D3 chose the arrangement, and but for magnetic metals and some other magnets set the film's thinning and inner displacements and each slab's far face, which DFT holds as they are. r²SCAN+rVV10 in our DFT code (PAW, 480 eV, dipole correction) relaxed up to 6 Å on each side of the interface, and the same atoms of each slab alone, for up to three pairs of endings. The values are those of the pair with the highest work of separation less the cost of its two cuts, which is the potential's less what the bare slabs gain in DFT. Band edges are those of the unstrained bulk crystals in HSE06, plus any spin–orbit shift from r²SCAN in VASP, lined up by the atoms' potentials in each slab's middle, and followed to the interface along any field there.", "check_against_measurements": {"summary": "The barriers were compared with published measurements on 249 pairs, whatever face was measured and with a pair's two barriers related by its measured gap, and were 0.45 eV off for electrons and 0.53 for holes (root mean square), with the largest misses on wide gaps. Their differences between two substrates under one metal beat predicting none, though for electrons only narrowly without the gaps of over 5 eV, but those between two metals on one substrate didn't: they were 0.44 eV off against 0.38, though 70% of those measured at 0.2 eV or more had the right sign. The works were compared with those of 62 pairs, mostly from liquid drops on ceramics or glass and then raised by 28% (the median by which the solid metals' calculated surface energies exceed their liquids' measured surface tensions), and were 0.76 J/m² too high on average, most of all on nitrides, SiC and diamond, and their differences were worse than predicting none (1.04 against 0.54 J/m²). The dipole is unchecked. Where two metals' barriers were calculated to differ by 0.65 eV or more, the measured difference was typically a third of that, so a ranking of metals is the calculation's, and may not hold in real contacts. The 25 electron barriers that were calculated at 0.6 eV or less, with 1.5 eV or more for holes, were 0.5 eV too low on average. About a fifth of the library was added after this comparison: most of its magnets, ordered alloys and semimetals, every crystal of over 24 atoms, and those with Pr, Nd or a noble gas. Eleven electron barriers with those metals, seven of them Cr's, were then 0.77 eV off, or 0.43 without Cr on BN, which was 2.2 eV too low. Three more were stopped unfinished.", "properties": {"electron barrier": {"bar": "missed, with an error in a change of substrate of 0.63 eV, against a bar of 0.40 and 1.31 for predicting no change", "least_change_taken_as_resolved": "0.65 eV"}, "hole barrier": {"bar": "missed, with an error in a change of substrate of 0.80 eV, against a bar of 0.40 and 1.71 for predicting no change", "least_change_taken_as_resolved": "0.8 eV"}}, "failed": {"a barrier's change between two metals on one substrate": "an error of 0.44 eV, against a bar of 0.40 and 0.38 for predicting no change", "work of separation": "an error in a change of 1.04 J/m², against a bar of 0.45 and 0.54 for predicting no change"}}, "known_limit": "Against measurements of liquid metals on crystals with a gap, this method's works of separation did worse than predicting no change. They are those of ideal, clean faces, and can be many times the measured ones, above all on diamond, SiC and nitrides.", "warnings": ["Only those faces of Y₂MoO₆ that have small cells were tried, so it may have one of lower energy.", "Nothing tests how far the two crystals would react in time, or whether this interface could be grown. Other faces, endings or oxygen contents can give very different values."], "caution": "Some of these results are doubtful; see the notes after them.", "substrate": {"formula": "Y2MoO6", "space_group": "C2/c", "lattice_lengths_A": [16.307, 10.98, 5.335], "face": "(100)", "cells_in_the_ending": 1, "outer_planes_before_relaxing": "O₄, Y₂Mo₂ at 1.1 Å, O₄ at 2.1 Å, O₄ at 2.5 Å", "on_the_relaxed_bare_face": "each element's outermost atom lies at a depth of 0.0 Å for O, 1.1 Å for Mo and 1.3 Å for Y", "hse06_gap_eV": 3.33, "r2scan_rvv10_gap_without_spin_orbit_coupling_eV": 2.3, "spin_orbit_coupling_included": true, "bare_ionisation_energy_eV": 6.96, "bare_electron_affinity_eV": 3.63}, "film": {"formula": "LaSn3", "space_group": "Pm-3m", "lattice_lengths_A": [4.781, 4.781, 4.781], "face": "(100)", "cells_in_the_ending": 1, "outer_planes_before_relaxing": "LaSn, Sn₂ at 2.4 Å", "on_the_relaxed_bare_face": "each element's outermost atom lies at a depth of 0.0 Å for Sn and 0.1 Å for La", "note": "The lattice lengths are the unstrained crystal's, and the bare levels the strained film's.", "bare_work_function_eV": 3.28}, "fit": "5 cells of LaSn₃(100) on 2 of Y₂MoO₆(100), with [02-1] along [001], in 117.2 Å² and 276 atoms; the film is strained by +2.7% and −0.2% in the plane and −1.2% along its normal", "values": {"electron_barrier_eV": 0.35, "hole_barrier_eV": 2.98, "work_of_separation_J_per_m2": 1.33, "shortest_distance_across_A": 2.3, "interface_dipole_eV": -0.7}, "standard_errors": {"electron_barrier_eV": 0.2, "hole_barrier_eV": 0.2, "interface_dipole_eV": 0.2}, "definitions": {"electron_barrier_eV": "The substrate's conduction edge less the Fermi level.", "hole_barrier_eV": "The Fermi level less the substrate's valence edge.", "work_of_separation_J_per_m2": "The energy to part the interface into two relaxed slabs, with the film still strained.", "shortest_distance_across_A": "The shortest distance between an atom of the substrate and one of the film.", "interface_dipole_eV": "How far joining raises the film's levels against the substrate's, from where a common vacuum level puts them.", "standard_errors": "Rough allowances for tied endings, a field in a slab, charge in r²SCAN's bands or a semimetal's gap on the k-mesh. They aren't statistical, and leave out the method's own error."}, "search": ["the learned potential PET-MAD, with D3's dispersion, relaxed 32 placings of 2 pairs of endings, and has a work of separation of 1.39 J/m² for this one", "Y₂MoO₆ ends, before relaxing and in one cell of its face, in O₄, Y₂Mo₂ at 1.1 Å, O₄ at 2.1 Å, O₄ at 2.5 Å", "LaSn₃ ends, before relaxing and in one cell of its face, in LaSn, Sn₂ at 2.4 Å"], "other_endings": ["in the same DFT with LaSn₃ ending in Sn₂, LaSn at 2.4 Å, which ranks 0.57 J/m² behind: electron barrier 0.36 eV, hole barrier 2.97 eV, dipole +0.51 eV and work of separation 0.74 J/m², with a bare work function of 4.50 eV for LaSn₃ and Sn–O nearest across (its joined cell's furthest atom, of Sn, moved 0.61 Å; less sure, for charge in r²SCAN's own bands)"], "bonding": "shortest distance across 2.30 Å (La–O, the film's atom first); contacts within 1.17 times their covalent radii and 0.7 Å of both atoms' shortest: La–O 6.8 per nm² at 2.30–2.56 Å, Sn–Y 2.6 per nm² at 3.40–3.47 Å, La–Y 0.9 per nm² at 4.14 Å", "structure": {"cell_A": [[10.67, 0.0, 0.0], [0.0, 10.98, 0.0], [0.0, 0.0, 50.4]], "symbols": "O O O O Y Y Mo Mo O O O O O O O O Y Y Y Y O O O O O O O O Mo Mo Y Y O O O O O O O O Y Y Mo Mo O O O O O O O O Y Y Y Y O O O O O O O O Mo Mo Y Y O O O O O O O O Y Y Mo Mo O O O O O O O O Y Y Y Y O O O O O O O O Mo Mo Y Y O O O O O O O O Y Y Mo Mo O O O O O O O O Y Y Y Y O O O O O O O O Mo Mo Y Y O O O O O O O O Y Y Mo Mo O O O O O O O O Y Y Y Y O O O O O O O O Mo Mo Y Y O O O O O O O O Y Y Mo Mo O O O O O O O O Y Y Y Y O O O O O O O O Mo Mo Y Y O O O O Sn Sn La Sn Sn Sn La Sn Sn Sn La Sn Sn Sn La Sn Sn Sn La Sn Sn Sn La Sn Sn Sn La Sn Sn Sn La Sn Sn Sn La Sn Sn Sn La Sn Sn Sn La Sn Sn Sn La Sn Sn Sn La Sn Sn Sn La Sn Sn Sn La Sn", "substrate_atoms": 216, "positions_from_the_learned_potential_A": [[0.94, 5.98, 6.81], [3.6, 5.01, 6.81], [2.69, 8.1, 6.91], [0.02, 2.88, 6.91], [4.08, 9.48, 8.1], [1.41, 1.5, 8.1], [1.72, 6.98, 7.92], [4.39, 4.0, 7.92], [0.35, 7.93, 8.71], [3.02, 3.05, 8.71], [0.26, 10.81, 8.92], [2.93, 0.17, 8.92], [2.49, 5.89, 9.19], [5.16, 5.09, 9.19], [3.06, 8.44, 9.54], [0.4, 2.54, 9.54], [4.23, 1.21, 10.5], [1.56, 9.77, 10.49], [4.27, 6.88, 10.45], [1.6, 4.1, 10.45], [2.84, 2.59, 11.6], [0.17, 8.39, 11.6], [3.38, 5.15, 11.72], [0.71, 5.83, 11.72], [0.27, 0.19, 11.88], [2.94, 10.79, 11.88], [0.08, 3.07, 12.12], [2.74, 7.91, 12.12], [4.01, 3.94, 12.87], [1.34, 7.04, 12.87], [1.73, 1.27, 13.1], [4.4, 9.71, 13.1], [2.78, 3.24, 14.03], [0.12, 7.74, 14.03], [4.83, 4.93, 14.13], [2.16, 6.05, 14.13], [3.52, 0.56, 14.58], [0.85, 10.42, 14.58], [0.23, 2.25, 14.68], [2.89, 8.73, 14.68], [1.28, 4.22, 15.62], [3.95, 6.76, 15.62], [4.33, 1.55, 15.84], [1.67, 9.43, 15.84], [2.94, 2.42, 16.59], [0.27, 8.56, 16.59], [2.73, 5.29, 16.81], [0.07, 5.69, 16.81], [4.98, 0.34, 16.99], [2.31, 10.64, 16.99], [0.18, 2.9, 17.1], [2.85, 8.08, 17.1], [1.45, 6.67, 18.23], [4.12, 4.31, 18.23], [1.45, 1.48, 18.23], [4.12, 9.5, 18.23], [0.05, 8.08, 19.36], [2.72, 2.9, 19.36], [0.59, 10.64, 19.47], [3.26, 0.34, 19.47], [2.83, 5.69, 19.65], [0.16, 5.29, 19.65], [2.63, 8.56, 19.87], [5.3, 2.42, 19.87], [1.23, 9.43, 20.62], [3.9, 1.55, 20.62], [4.28, 6.76, 20.84], [1.61, 4.22, 20.84], [0.0, 8.73, 21.78], [2.67, 2.25, 21.78], [2.04, 10.42, 21.88], [4.71, 0.56, 21.88], [0.74, 6.05, 22.33], [3.4, 4.93, 22.33], [2.78, 7.74, 22.42], [0.11, 3.24, 22.42], [3.83, 9.71, 23.36], [1.17, 1.27, 23.36], [1.55, 7.04, 23.58], [4.22, 3.94, 23.58], [0.17, 7.9, 24.36], [2.84, 3.07, 24.37], [5.27, 10.79, 24.61], [2.61, 0.21, 24.64], [2.2, 5.84, 24.75], [4.89, 5.14, 24.74], [2.75, 8.4, 24.89], [0.09, 2.59, 24.86], [4.01, 1.19, 25.98], [1.35, 9.81, 25.97], [3.99, 6.9, 25.95], [1.31, 4.07, 25.99], [2.64, 2.64, 27.13], [5.3, 8.29, 27.08], [3.08, 5.16, 27.21], [0.4, 5.87, 27.36], [10.65, 0.17, 27.51], [2.65, 10.83, 27.59], [5.27, 3.02, 27.81], [2.61, 7.94, 27.73], [3.81, 3.96, 28.36], [1.08, 7.2, 28.4], [1.45, 1.43, 28.49], [4.16, 9.5, 28.46], [2.73, 3.1, 29.64], [5.65, 8.05, 29.61], [4.3, 5.08, 29.67], [1.66, 6.18, 29.74], [6.27, 5.98, 6.81], [8.94, 5.01, 6.81], [8.02, 8.1, 6.91], [5.35, 2.88, 6.91], [9.41, 9.48, 8.1], [6.74, 1.5, 8.1], [7.06, 6.98, 7.92], [9.72, 4.0, 7.92], [5.69, 7.93, 8.71], [8.35, 3.05, 8.71], [5.59, 10.81, 8.92], [8.26, 0.17, 8.92], [7.83, 5.89, 9.19], [10.49, 5.09, 9.19], [8.4, 8.44, 9.54], [5.73, 2.54, 9.54], [9.56, 1.21, 10.5], [6.9, 9.77, 10.49], [9.6, 6.88, 10.45], [6.93, 4.1, 10.45], [8.17, 2.59, 11.6], [5.5, 8.39, 11.6], [8.71, 5.15, 11.72], [6.04, 5.83, 11.72], [5.61, 0.19, 11.88], [8.28, 10.79, 11.88], [5.41, 3.07, 12.12], [8.08, 7.91, 12.12], [9.35, 3.94, 12.87], [6.68, 7.04, 12.87], [7.06, 1.27, 13.1], [9.73, 9.71, 13.1], [8.12, 3.24, 14.03], [5.45, 7.74, 14.03], [10.16, 4.93, 14.13], [7.49, 6.05, 14.13], [8.85, 0.56, 14.58], [6.19, 10.42, 14.58], [5.56, 2.25, 14.68], [8.23, 8.73, 14.68], [6.62, 4.22, 15.62], [9.28, 6.76, 15.62], [9.67, 1.55, 15.84], [7.0, 9.43, 15.84], [8.27, 2.42, 16.59], [5.6, 8.56, 16.59], [8.07, 5.29, 16.81], [5.4, 5.69, 16.81], [10.31, 0.34, 16.99], [7.64, 10.64, 16.99], [5.52, 2.9, 17.1], [8.18, 8.08, 17.1], [6.78, 6.67, 18.23], [9.45, 4.31, 18.23], [6.78, 1.48, 18.23], [9.45, 9.5, 18.23], [5.38, 8.08, 19.36], [8.05, 2.9, 19.36], [5.92, 10.64, 19.47], [8.59, 0.34, 19.47], [8.17, 5.69, 19.65], [5.5, 5.29, 19.65], [7.96, 8.56, 19.87], [10.63, 2.42, 19.87], [6.56, 9.43, 20.62], [9.23, 1.55, 20.62], [9.62, 6.76, 20.84], [6.95, 4.22, 20.84], [5.34, 8.73, 21.78], [8.0, 2.25, 21.78], [7.38, 10.42, 21.88], [10.05, 0.56, 21.88], [6.07, 6.05, 22.33], [8.74, 4.93, 22.33], [8.11, 7.74, 22.42], [5.45, 3.24, 22.42], [9.17, 9.71, 23.36], [6.5, 1.27, 23.36], [6.89, 7.04, 23.58], [9.56, 3.94, 23.58], [5.5, 7.92, 24.35], [8.17, 3.07, 24.36], [10.62, 10.78, 24.62], [7.95, 0.2, 24.58], [7.54, 5.84, 24.77], [10.21, 5.13, 24.77], [8.09, 8.39, 24.87], [5.42, 2.58, 24.91], [9.35, 1.21, 25.93], [6.66, 9.77, 25.91], [9.35, 6.9, 25.96], [6.68, 4.06, 25.96], [7.97, 2.63, 27.08], [10.62, 8.36, 27.07], [8.45, 5.18, 27.35], [5.73, 5.75, 27.28], [5.31, 0.09, 27.51], [7.97, 10.86, 27.39], [10.58, 2.98, 27.62], [7.95, 7.94, 27.67], [9.12, 3.84, 28.37], [6.52, 7.01, 28.32], [6.8, 1.35, 28.45], [9.4, 9.62, 28.39], [7.94, 2.96, 29.56], [0.25, 8.39, 29.62], [10.02, 4.28, 29.88], [7.24, 6.08, 29.68], [3.49, 2.8, 43.59], [0.3, 3.86, 43.59], [2.42, 4.99, 41.02], [1.36, 1.69, 41.49], [3.49, 2.79, 38.79], [0.29, 3.89, 38.79], [2.42, 4.98, 36.43], [1.35, 1.69, 36.43], [3.46, 2.85, 34.13], [0.37, 3.89, 34.05], [2.52, 4.78, 31.34], [1.29, 1.48, 31.97], [5.62, 9.38, 43.59], [2.43, 10.45, 43.59], [4.55, 0.6, 41.02], [3.49, 8.28, 41.49], [5.62, 9.38, 38.79], [2.42, 10.48, 38.79], [4.55, 0.59, 36.43], [3.49, 8.28, 36.43], [5.66, 9.39, 34.06], [2.39, 10.46, 34.12], [4.54, 0.67, 32.01], [3.46, 8.45, 32.0], [9.89, 0.6, 43.59], [6.7, 1.67, 43.59], [8.82, 2.79, 41.02], [7.76, 10.48, 41.49], [9.89, 0.59, 38.79], [6.69, 1.69, 38.79], [8.82, 2.79, 36.43], [7.76, 10.48, 36.43], [9.76, 0.56, 33.97], [6.77, 1.7, 34.1], [8.94, 2.93, 31.62], [7.75, 10.56, 31.36], [1.35, 7.19, 43.59], [8.84, 8.26, 43.59], [0.28, 9.38, 41.02], [9.9, 6.09, 41.49], [1.35, 7.18, 38.79], [8.82, 8.28, 38.79], [0.29, 9.38, 36.43], [9.89, 6.08, 36.43], [1.44, 7.1, 34.07], [8.74, 8.28, 34.12], [0.24, 9.25, 31.82], [9.87, 6.15, 32.19], [7.76, 4.99, 43.59], [4.57, 6.06, 43.59], [6.69, 7.18, 41.02], [5.63, 3.89, 41.49], [7.76, 4.98, 38.79], [4.55, 6.08, 38.79], [6.69, 7.18, 36.43], [5.62, 3.89, 36.43], [7.76, 4.99, 34.11], [4.51, 6.05, 34.01], [6.6, 7.21, 31.63], [5.7, 3.78, 32.13]], "relaxed_positions_A": [[0.94, 5.98, 6.81], [3.6, 5.01, 6.81], [2.69, 8.1, 6.91], [0.02, 2.88, 6.91], [4.08, 9.48, 8.1], [1.41, 1.5, 8.1], [1.72, 6.98, 7.92], [4.39, 4.0, 7.92], [0.35, 7.93, 8.71], [3.02, 3.05, 8.71], [0.26, 10.81, 8.92], [2.93, 0.17, 8.92], [2.49, 5.89, 9.19], [5.16, 5.09, 9.19], [3.06, 8.44, 9.54], [0.4, 2.54, 9.54], [4.23, 1.21, 10.5], [1.56, 9.77, 10.49], [4.27, 6.88, 10.45], [1.6, 4.1, 10.45], [2.84, 2.59, 11.6], [0.17, 8.39, 11.6], [3.38, 5.15, 11.72], [0.71, 5.83, 11.72], [0.27, 0.19, 11.88], [2.94, 10.79, 11.88], [0.08, 3.07, 12.12], [2.74, 7.91, 12.12], [4.01, 3.94, 12.87], [1.34, 7.04, 12.87], [1.73, 1.27, 13.1], [4.4, 9.71, 13.1], [2.78, 3.24, 14.03], [0.12, 7.74, 14.03], [4.83, 4.93, 14.13], [2.16, 6.05, 14.13], [3.52, 0.56, 14.58], [0.85, 10.42, 14.58], [0.23, 2.25, 14.68], [2.89, 8.73, 14.68], [1.28, 4.22, 15.62], [3.95, 6.76, 15.62], [4.33, 1.55, 15.84], [1.67, 9.43, 15.84], [2.94, 2.42, 16.59], [0.27, 8.56, 16.59], [2.73, 5.29, 16.81], [0.07, 5.69, 16.81], [4.98, 0.34, 16.99], [2.31, 10.64, 16.99], [0.18, 2.9, 17.1], [2.85, 8.08, 17.1], [1.45, 6.67, 18.23], [4.12, 4.31, 18.23], [1.45, 1.48, 18.23], [4.12, 9.5, 18.23], [0.05, 8.08, 19.36], [2.72, 2.9, 19.36], [0.59, 10.64, 19.47], [3.26, 0.34, 19.47], [2.83, 5.69, 19.65], [0.16, 5.29, 19.65], [2.63, 8.56, 19.87], [5.3, 2.42, 19.87], [1.23, 9.43, 20.62], [3.9, 1.55, 20.62], [4.28, 6.76, 20.84], [1.61, 4.22, 20.84], [0.0, 8.73, 21.78], [2.67, 2.25, 21.78], [2.04, 10.42, 21.88], [4.71, 0.56, 21.88], [0.74, 6.05, 22.33], [3.4, 4.93, 22.33], [2.78, 7.74, 22.42], [0.11, 3.24, 22.42], [3.83, 9.71, 23.36], [1.17, 1.27, 23.36], [1.55, 7.04, 23.58], [4.22, 3.94, 23.58], [0.17, 7.92, 24.35], [2.84, 3.06, 24.36], [5.27, 10.79, 24.57], [2.61, 0.2, 24.6], [2.21, 5.84, 24.74], [4.9, 5.14, 24.74], [2.76, 8.4, 24.89], [0.1, 2.59, 24.85], [4.0, 1.2, 25.96], [1.35, 9.8, 25.96], [4.0, 6.91, 25.95], [1.32, 4.07, 25.98], [2.62, 2.61, 27.09], [5.3, 8.32, 27.07], [3.1, 5.14, 27.16], [0.41, 5.88, 27.34], [10.67, 0.16, 27.45], [2.67, 10.82, 27.53], [5.24, 3.03, 27.8], [2.61, 7.93, 27.72], [3.77, 3.97, 28.36], [1.09, 7.2, 28.39], [1.46, 1.4, 28.47], [4.17, 9.54, 28.46], [2.6, 3.18, 29.56], [5.56, 7.98, 29.59], [4.29, 5.06, 29.66], [1.69, 6.2, 29.73], [6.27, 5.98, 6.81], [8.94, 5.01, 6.81], [8.02, 8.1, 6.91], [5.35, 2.88, 6.91], [9.41, 9.48, 8.1], [6.74, 1.5, 8.1], [7.06, 6.98, 7.92], [9.72, 4.0, 7.92], [5.69, 7.93, 8.71], [8.35, 3.05, 8.71], [5.59, 10.81, 8.92], [8.26, 0.17, 8.92], [7.83, 5.89, 9.19], [10.49, 5.09, 9.19], [8.4, 8.44, 9.54], [5.73, 2.54, 9.54], [9.56, 1.21, 10.5], [6.9, 9.77, 10.49], [9.6, 6.88, 10.45], [6.93, 4.1, 10.45], [8.17, 2.59, 11.6], [5.5, 8.39, 11.6], [8.71, 5.15, 11.72], [6.04, 5.83, 11.72], [5.61, 0.19, 11.88], [8.28, 10.79, 11.88], [5.41, 3.07, 12.12], [8.08, 7.91, 12.12], [9.35, 3.94, 12.87], [6.68, 7.04, 12.87], [7.06, 1.27, 13.1], [9.73, 9.71, 13.1], [8.12, 3.24, 14.03], [5.45, 7.74, 14.03], [10.16, 4.93, 14.13], [7.49, 6.05, 14.13], [8.85, 0.56, 14.58], [6.19, 10.42, 14.58], [5.56, 2.25, 14.68], [8.23, 8.73, 14.68], [6.62, 4.22, 15.62], [9.28, 6.76, 15.62], [9.67, 1.55, 15.84], [7.0, 9.43, 15.84], [8.27, 2.42, 16.59], [5.6, 8.56, 16.59], [8.07, 5.29, 16.81], [5.4, 5.69, 16.81], [10.31, 0.34, 16.99], [7.64, 10.64, 16.99], [5.52, 2.9, 17.1], [8.18, 8.08, 17.1], [6.78, 6.67, 18.23], [9.45, 4.31, 18.23], [6.78, 1.48, 18.23], [9.45, 9.5, 18.23], [5.38, 8.08, 19.36], [8.05, 2.9, 19.36], [5.92, 10.64, 19.47], [8.59, 0.34, 19.47], [8.17, 5.69, 19.65], [5.5, 5.29, 19.65], [7.96, 8.56, 19.87], [10.63, 2.42, 19.87], [6.56, 9.43, 20.62], [9.23, 1.55, 20.62], [9.62, 6.76, 20.84], [6.95, 4.22, 20.84], [5.34, 8.73, 21.78], [8.0, 2.25, 21.78], [7.38, 10.42, 21.88], [10.05, 0.56, 21.88], [6.07, 6.05, 22.33], [8.74, 4.93, 22.33], [8.11, 7.74, 22.42], [5.45, 3.24, 22.42], [9.17, 9.71, 23.36], [6.5, 1.27, 23.36], [6.89, 7.04, 23.58], [9.56, 3.94, 23.58], [5.5, 7.93, 24.35], [8.17, 3.06, 24.36], [10.62, 10.78, 24.58], [7.95, 0.2, 24.55], [7.55, 5.84, 24.77], [10.22, 5.13, 24.77], [8.1, 8.39, 24.87], [5.43, 2.58, 24.91], [9.35, 1.22, 25.92], [6.66, 9.76, 25.9], [9.35, 6.9, 25.96], [6.67, 4.07, 25.97], [7.96, 2.63, 27.06], [10.62, 8.37, 27.06], [8.47, 5.17, 27.34], [5.76, 5.78, 27.26], [5.31, 0.1, 27.44], [7.98, 10.86, 27.34], [10.55, 2.98, 27.6], [7.93, 7.95, 27.65], [9.12, 3.83, 28.38], [6.51, 7.03, 28.35], [6.79, 1.34, 28.42], [9.4, 9.63, 28.37], [7.93, 2.95, 29.53], [0.23, 8.37, 29.6], [9.98, 4.3, 29.86], [7.29, 6.13, 29.68], [3.46, 2.76, 43.69], [0.28, 3.83, 43.69], [2.39, 4.95, 41.12], [1.33, 1.66, 41.59], [3.46, 2.75, 38.89], [0.26, 3.85, 38.89], [2.4, 4.95, 36.53], [1.33, 1.65, 36.53], [3.43, 2.79, 34.15], [0.33, 3.87, 34.09], [2.47, 4.78, 31.37], [1.33, 1.47, 31.94], [5.6, 9.35, 43.69], [2.41, 10.42, 43.69], [4.53, 0.56, 41.12], [3.47, 8.25, 41.59], [5.6, 9.34, 38.89], [2.4, 10.44, 38.89], [4.53, 0.56, 36.53], [3.46, 8.24, 36.53], [5.67, 9.34, 34.17], [2.35, 10.41, 34.17], [4.58, 0.55, 32.07], [3.43, 8.32, 32.05], [9.87, 0.56, 43.69], [6.68, 1.63, 43.69], [8.79, 2.76, 41.12], [7.74, 10.44, 41.59], [9.86, 0.56, 38.89], [6.66, 1.65, 38.89], [8.8, 2.75, 36.53], [7.73, 10.44, 36.53], [9.76, 0.53, 34.02], [6.74, 1.67, 34.18], [8.87, 2.82, 31.63], [7.71, 10.55, 31.18], [1.33, 7.15, 43.69], [8.81, 8.22, 43.69], [0.26, 9.34, 41.12], [9.87, 6.05, 41.59], [1.33, 7.14, 38.89], [8.8, 8.24, 38.89], [0.26, 9.34, 36.53], [9.86, 6.05, 36.53], [1.4, 7.13, 34.14], [8.74, 8.32, 34.18], [0.21, 9.26, 31.79], [9.89, 6.11, 32.26], [7.73, 4.96, 43.69], [4.54, 6.02, 43.69], [6.66, 7.15, 41.12], [5.6, 3.85, 41.59], [7.73, 4.95, 38.89], [4.53, 6.05, 38.89], [6.66, 7.14, 36.53], [5.6, 3.85, 36.53], [7.76, 4.97, 34.15], [4.53, 6.04, 34.05], [6.64, 7.27, 31.66], [5.63, 3.79, 32.19]], "largest_force_eV_per_A": 0.058}, "notes_on_the_results": {"warnings": ["The Fermi level has reached r²SCAN's own conduction band, whose carriers hold it back, so the barriers are less sure. The edges are read just behind the relaxed atoms."]}, "run_times": ["structure search with the learned potential PET-MAD and D3 (276 atoms): 620 s on 16 vCPUs (AMD EPYC).", "r²SCAN+rVV10 potentials and edges of a bulk crystal in our DFT code (36 atoms): 29 s on 16 vCPUs (Intel Xeon).", "HSE06 band edges of a bulk crystal in our DFT code (36 atoms): 14 s on 60 vCPUs (AMD EPYC).", "r²SCAN+rVV10 relaxation of a slab in our DFT code, 5 runs (60 to 276 atoms): 196 to 3,048 s each on 16 vCPUs (Intel Xeon).", "r²SCAN+rVV10 single point of a slab in our DFT code, 2 runs (276 atoms): 371 to 384 s each on 60 vCPUs (AMD EPYC, Intel Xeon).", "r²SCAN+rVV10 single point of a slab in our DFT code, 3 runs (60 to 216 atoms): 57 to 227 s each on 16 vCPUs (Intel Xeon)."]}